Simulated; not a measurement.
{"title": "Mg dissolved in Ti₂AlN", "series": ["Guests in Ti₂AlN, between the sites", "Guests in Ti₂AlN, on the Al site", "Guests in Ti₂AlN, on the Ti site", "Mg in conducting nitrides, between the sites", "Mg in conducting nitrides, on a metal's site"], "method": "Plane-wave PAW DFT in our DFT code, in a neutral periodic cell of the ideal crystal, of fixed size, at 0 K, with no zero-point energy or spin–orbit coupling. The learned potential PET-OMat-S 1.0 proposed starting structures, and gives none of the values. r²SCAN relaxed them with quicker settings: a 2×2×2 k-mesh, a smearing of 0.2 eV, coarser grids, larger cores for a host's late metals, and plane waves that fade out around 390 eV. r²SCAN's energies are single points at those structures, on a 6×6×5 mesh (interpolated from a coarser one) with that cutoff at 510 eV and a search for lower electronic and magnetic states, and are extrapolated from a smearing of 0.1 eV to none. PBEsol, RPBE and optB86b-vdW gave single points on the coarse mesh, with spin only where r²SCAN has moments and with those structures stretched to each one's own lattice, and take r²SCAN's correction for the mesh.", "definitions": "A solution energy is that of putting one guest atom in the crystal, and is positive where that costs energy. The guest comes from hexagonal close-packed Mg. A removed host atom joins its own pure element (hexagonal close-packed Ti; face-centred cubic Al; N₂ gas), so energies for different sites aren't for one equilibrium. A relaxation volume is by how much the defect would swell the crystal at a fixed shape (which the bulk modulus also assumes), from the cell's pressure. The strain energy is roughly what that swelling would take off the solution energy, and hasn't been taken off.", "known_errors": "These solution energies haven't been checked against measurements. In tests, a final mesh 1.6 times as dense moved 9 solution energies by 0.03 eV on average (0.9% of their size, and 0.06 eV at most). Cells of twice the size moved 15 solution energies by 0.05 eV on average (1.4% of their size, and 0.19 eV at most). VASP in our DFT code's place moved 9 solution energies by 0.01 eV on average (0.3% of their size, and 0.03 eV at most).", "host": {"name": "Ti₂AlN", "structure": "layered MAX phase", "space_group": "P6_3/mmc (194)", "r²SCAN lattice constants, Å": [2.977, 2.977, 13.621], "r²SCAN bulk modulus, GPa": 167, "supercell": "128 sites, at least 11.91 Å from their images", "formation energy, eV per atom": {"r²SCAN": -1.3, "PBEsol": -1.29, "RPBE": -1.07, "optB86b-vdW": -1.28}, "r²SCAN mean Bader charges, e": {"Ti": 1.36, "Al": -0.84, "N": -1.88}}, "sites": {"on the Ti site": {"solution energy, eV": {"against pure Ti": {"r²SCAN": 1.96, "PBEsol": 2.06, "RPBE": 1.85, "optB86b-vdW": 1.93}}, "agreement": "r²SCAN, PBEsol, RPBE and optB86b-vdW put it from 1.85 to 2.06 eV, a spread of 11% of r²SCAN's value.", "in r²SCAN": {"guest's nearest atoms' distances, Å": {"N": [2.15, 2.15, 2.15]}, "guest's Bader charge, e": 1.64, "guest's Bader volume, Å³": 5.0, "guest's moment, μB": 0.0, "relaxation volume, Å³": 3.1, "those distances in the perfect crystal, Å": {"N": [2.08, 2.08, 2.08]}, "guest's distance from the site, Å": 0.08, "largest move of a host atom, Å": 0.06, "strain energy of the fixed cell, eV": 0.0, "atoms around the guest (x y z from it, Å)": "N -1.51 -0.87 1.25; N 1.51 -0.87 1.26; N 0.00 1.75 1.26; Al 1.54 0.89 -2.19; Al 0.00 -1.77 -2.19; Al -1.54 0.89 -2.19; Ti 1.48 0.85 2.40; Ti 0.00 -1.71 2.40; Ti -1.48 0.85 2.40; Ti -1.49 -2.57 0.10; Ti -2.98 -0.01 0.10; Ti 2.98 0.00 0.10; Ti 1.50 -2.58 0.10; Ti 1.48 2.58 0.10; Ti -1.48 2.58 0.10"}}, "on the Al site": {"solution energy, eV": {"against pure Al": {"r²SCAN": 1.2, "PBEsol": 1.16, "RPBE": 1.11, "optB86b-vdW": 1.16}}, "agreement": "r²SCAN, PBEsol, RPBE and optB86b-vdW put it from 1.11 to 1.20 eV, a spread of 7% of r²SCAN's value.", "in r²SCAN": {"guest's nearest atoms' distances, Å": {"Ti": [2.86, 2.87, 2.87, 2.87, 2.87, 2.87], "Al": [2.98, 2.98, 2.98, 2.98, 2.98, 2.98]}, "guest's moment, μB": 0.0, "relaxation volume, Å³": 4.9, "those distances in the perfect crystal, Å": {"Ti": [2.82, 2.82, 2.82, 2.82, 2.82, 2.82], "Al": [2.98, 2.98, 2.98, 2.98, 2.98, 2.98]}, "guest's distance from the site, Å": 0.0, "largest move of a host atom, Å": 0.05, "strain energy of the fixed cell, eV": 0.01, "atoms around the guest (x y z from it, Å)": "Ti -1.50 -0.87 -2.28; Ti 0.00 1.74 -2.28; Ti -1.50 -0.87 2.28; Ti 1.50 -0.87 -2.28; Ti 0.00 1.74 2.28; Ti 1.50 -0.87 2.28; Al 1.48 2.59 0.00; Al 2.98 -0.01 0.00; Al -1.48 2.59 0.00; Al -1.50 -2.57 0.00; Al -2.98 -0.01 0.00; Al 1.50 -2.58 0.00"}}, "added, as an interstitial": {"solution energy, eV": {"r²SCAN": 3.25, "PBEsol": 3.33, "RPBE": 3.16, "optB86b-vdW": 3.21}, "agreement": "r²SCAN, PBEsol, RPBE and optB86b-vdW put it from 3.16 to 3.33 eV, a spread of 5% of r²SCAN's value.", "in r²SCAN": {"form": "The guest is on a site of Al, 0.01 Å from its centre. An atom of Al (3.4 Å from the guest) lies off the sites, 2.3 Å from an atom of Al.", "guest's nearest atoms' distances, Å": {"Ti": [2.83, 2.83, 2.86, 2.86, 2.86, 2.86], "Al": [2.96, 2.97, 3.02, 3.04, 3.09, 3.14, 3.39]}, "guest's moment, μB": 0.0, "relaxation volume, Å³": 16.9, "atoms around the guest (x y z from it, Å)": "Ti 1.51 0.88 -2.23; Ti 1.51 0.88 2.23; Ti 0.01 -1.73 -2.28; Ti 0.01 -1.73 2.28; Ti -1.50 0.88 -2.27; Ti -1.50 0.88 2.28; Al -1.48 -2.57 0.00; Al -2.97 0.01 0.00; Al 1.44 -2.65 0.00; Al -1.61 2.59 0.00; Al 0.99 2.93 0.00; Al 3.09 -0.60 0.00; Al 2.94 1.70 0.00", "strain energy of the fixed cell, eV": 0.09}}}, "run_times": ["r²SCAN relaxation of the perfect supercell, in our DFT code (128 atoms): 70 s on 16 vCPUs (AMD EPYC).", "r²SCAN single points at the full cutoff, on the fine mesh with a search for lower electronic states, and on the coarse mesh, in our DFT code (128 atoms): 373 s on 32 vCPUs (AMD EPYC).", "single points in PBEsol, RPBE, optB86b-vdW, in our DFT code (128 atoms): 147 s on 8 vCPUs (AMD EPYC).", "relaxations of a reference crystal or molecule in each functional, in our DFT code, 10 runs (1 to 8 atoms): 6 to 39 s each on 8 vCPUs (AMD EPYC, Intel Xeon).", "a search for single sites' forms with the learned potential PET-OMat-S 1.0, which only proposes structures, 2 runs (128 atoms): 45 to 58 s each on 4 vCPUs (AMD EPYC).", "r²SCAN relaxations of one site, in our DFT code, 2 runs (128 atoms): 116 to 129 s each on 8 vCPUs (AMD EPYC 9755).", "r²SCAN single points at the full cutoff, on the fine mesh with a search for lower electronic states, and on the coarse mesh, in our DFT code, 8 runs (128 to 129 atoms): 37 to 70 s each on one H100.", "single points in PBEsol, RPBE, optB86b-vdW, in our DFT code, 3 runs (128 to 129 atoms): 14 to 58 s each on one H100.", "a search for forms and paths with the learned potential PET-OMat-S 1.0, which only proposes structures, 2 runs (129 atoms): 1,232 to 1,284 s each on 8 vCPUs (AMD EPYC, Intel Xeon).", "a stretch of the search for the lowest path, which is many r²SCAN relaxations and elastic bands, in our DFT code (129 atoms): 1,077 s on one H100."]}